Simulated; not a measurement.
{"reaction": "TaH3Cp2 + NH2 → TaH2Cp2 + NH3", "what": "Abstraction in the gas: NH2 takes H from Ta.", "abbreviations": {"Cp": "cyclopentadienyl, C5H5"}, "about": "One reaction of two uncharged molecules in the gas. The first is a precursor for atomic layer or chemical vapour deposition, a fragment of one or the product of its earlier exchanges, and the other a co-reactant, etchant, by-product or radical that it may meet. Such reactions run where doses overlap, and are only analogues of those on a surface. The reaction was listed by rule, so the same pair may react faster in another way, and its molecules may never have been made. Each is taken as a monomer, though some, such as BH3 and many of Al's, dimerise. Formulas show which atoms are joined, and no multiple bonds.", "method": {"program": "PySCF 2.15.1, in Gaussian basis sets with density fitting. Elements beyond Kr have scalar-relativistic core potentials, and lighter ones no relativity.", "search": "The learned potential OrbMol-v2 searched each molecule's shapes, conformers and spins. It sought the path from random guesses with the bonds half made, and by drawing the free molecules together, and followed each saddle down on both sides. Isomers of one complex are taken to interconvert freely.", "structures": "The lowest few forms of each molecule and the lowest path's saddles were relaxed in ωB97X-D3(BJ), in def2-TZVP with def2-SVP on C and H. So were that path's intermediates, and the reactants' complex and the deepest one where the potential binds them by over 34 kJ/mol, in one whole spin. That functional also gave the harmonic vibrations (by finite differences), the dipoles, the Mayer bond orders and the Hirshfeld charges, whose free atoms are spherical, spin-restricted Hartree–Fock ones.", "energies": "Single points on those structures in def2-TZVPD, with no counterpoise correction. ωB97M-V is the main method, and each molecule has the spin that is lowest in it. Open shells are unrestricted, and so is a singlet saddle, pair's complex or molecule with a partly filled d shell, where ωB97X-D3(BJ) finds that lower. Those states were tested for stability only in that functional, from which the others start. The d⁰ molecules of Cr, Ru and Os were tested too, unless a doubt says otherwise, but are taken as open shells only where all four functionals prefer that by 8 kJ/mol or more, since exact exchange favours it. Other singlet molecules are restricted and untested. r²SCAN has no exact exchange, and usually puts barriers too low. Spin–orbit coupling is left out, but for the levels of free O, OH and halogen atoms, which are from separate first-order PBE0 runs in our DFT code.", "thermal_terms": "Ideal gases at 1 bar, of rigid rotors with unscaled harmonic vibrations, each in one conformer. The entropy of modes under about 100 cm⁻¹ is damped by Grimme's formula. All the methods share these terms.", "rates": "Transition-state theory from the free reactants over each saddle, with Eckart's tunnelling. That is in series with their meeting, as hard spheres 5 Å across, and with the products' parting, by detailed balance with such a meeting (or for a single product, with its falling apart at kT/h). They're forward rates, in the limit of high pressure, with any complex in a steady state. An error of 10 kJ/mol changes one eightfold at 300 °C. The shared entropies' error can be tenfold too, and isn't in the spread."}, "known_errors": ["Against measurements on small molecules, ωB97M-V missed three of our five marks. Its reaction enthalpies are off by 7 kJ/mol on average (8%) in 27 cases with no transition metal, which passed, and by 20 (24%) in 14 with one, which missed. Its 16 rates of abstraction are off threefold on average, which passed. Its 12 other rates are off twentyfold, and their changes between like cases by 106%, which missed. The worst are its only two of transition metals: Ti(NMe2)4 with NH3 is ten million times too slow, for no known reason, and Fe(CO)4 with H2, which changes spin, 20,000 times too fast. Its 20 activation energies are off by 7 kJ/mol (42%), which missed. In that order CCSD(T), which lacks that Ti case, is off by 6%, 16%, elevenfold, eightfold and 21%. Four more cases have no calculated rate. Nearly all the rates are of silanes and germanes, and none is of Mo, W, Ru, Rh or Ir, nor of an exchange between centres, a silylation, an addition to an oxo or a transfer of O.", "In 47 random cases with a rate, most of them small, a separate search from other random starts gave one over ten times higher in 1 (2%), by 300,000 times, and over ten times lower in 2.", "DFT refines only the potential's lowest saddle for a stage, unless that fails. "], "molecules": {"TaH3Cp2": {"spin": "singlet", "reacting_bonds": ["Ta–H 1.77 Å, order 0.92"], "charges_e": ["Ta +0.25"], "dipole_D": 2.84, "symmetry_number": 2}, "NH2": {"spin": "doublet", "dipole_D": 1.95, "symmetry_number": 2}, "TaH2Cp2": {"spin": "doublet", "charges_e": ["Ta +0.26"], "dipole_D": 2.57, "symmetry_number": 2}, "NH3": {"spin": "singlet", "reacting_bonds": ["N–H 1.01 Å, order 1.00"], "charges_e": ["N -0.33"], "dipole_D": 1.7, "symmetry_number": 3}}, "reaction_enthalpy_at_298_K_kJ_mol": {"ωB97M-V": -188.1, "PW6B95-D3(BJ)": -181.1, "PBE0-D3(BJ)": -179.5, "r²SCAN-D4": -170.0, "range": "18.1 kJ/mol, 10% of their mean size", "signs": "agree"}, "of_which_zero_point_kJ_mol": 14.1, "reaction_entropy_at_298_K_J_mol_K": 5.5, "ωB97M-V_reaction_free_energy_at_1_bar_kJ_mol": {"100 °C": -190.0, "200 °C": -190.3, "300 °C": -190.5, "400 °C": -190.6}, "paths": [{"whole_spin": "doublet", "tries": 224, "path": "The lowest found. A lower one may exist.", "stages": [{"saddle_between": "the reactants' complex and the products' complex, by descents in DFT", "imaginary_mode_cm-1": "129i", "enthalpy_over_the_free_reactants_at_298_K_kJ_mol": {"ωB97M-V": -10.3, "PW6B95-D3(BJ)": -14.8, "PBE0-D3(BJ)": -16.7, "r²SCAN-D4": -17.5, "range": "7.2 kJ/mol, 49% of their mean size", "signs": "agree"}, "of_which_zero_point_kJ_mol": 6.2, "entropy_at_298_K_J_mol_K": -125.8, "parting": ["Ta–H 1.77 Å, order 0.80"], "forming": ["N–H 1.91 Å, order 0.11"], "charge_on_the_first_reactants_atoms_e": 0.07, "spin_on_them": 0.16, "structure_Å": "Ta 0.00 0.00 0.00; C 0.90 -1.60 -1.52; H 1.55 -1.29 -2.33; C -0.51 -1.73 -1.59; H -1.13 -1.54 -2.46; C -0.97 -2.15 -0.31; H -2.01 -2.33 -0.04; C 0.16 -2.33 0.54; H 0.13 -2.65 1.58; C 1.31 -1.98 -0.21; H 2.34 -2.00 0.16; C 1.12 1.59 1.41; H 1.17 1.46 2.49; C 0.10 2.28 0.69; H -0.78 2.77 1.12; C 0.44 2.26 -0.69; H -0.13 2.73 -1.49; C 1.63 1.52 -0.83; H 2.15 1.31 -1.77; C 2.06 1.11 0.47; H 2.95 0.53 0.70; H -1.65 0.27 0.58; H -1.17 0.54 -1.18; H -0.29 -0.33 1.72; N -0.92 -1.02 3.38; H -1.84 -1.01 2.91; H -0.86 -0.07 3.76"}], "lowest_complexes_found": [{"what": "the reactants' complex", "enthalpy_over_the_free_reactants_at_298_K_kJ_mol": {"ωB97M-V": -15.4, "PW6B95-D3(BJ)": -16.0, "PBE0-D3(BJ)": -15.3, "r²SCAN-D4": -13.9, "range": "2.1 kJ/mol, 14% of their mean size", "signs": "agree"}, "entropy_at_298_K_J_mol_K": -114.0, "parting": ["Ta–H 1.76 Å, order 0.88"], "forming": ["N–H 3.05 Å, order 0.00"], "charge_on_the_first_reactants_atoms_e": 0.01, "spin_on_them": 0.02}]}], "rates": {"°C": [100, 200, 300, 400], "log10_rate_constant_cm3_per_molecule_and_s": {"ωB97M-V": [-11.6, -11.8, -11.9, -12.0], "PW6B95-D3(BJ)": [-11.0, -11.3, -11.5, -11.6], "PBE0-D3(BJ)": [-10.7, -11.1, -11.3, -11.5], "r²SCAN-D4": [-10.6, -11.0, -11.3, -11.4], "range": [1.0, 0.8, 0.6, 0.6]}, "ωB97M-V_log10_chance_per_collision": [-2.4, -2.6, -2.8, -2.8], "ωB97M-V_limited_at_300_°C_by": "a saddle", "ωB97M-V_tunnelling_factor_at_the_highest_saddle": [1.0, 1.0, 1.0, 1.0]}, "doubts": ["An open 5d shell has strong spin–orbit coupling, which is left out, and can move these energies by tens of kJ/mol.", "Some of these results are doubtful; see the notes after them."], "notes_on_the_results": {"doubts": ["Its highest saddle lies below the free reactants in electronic energy, where transition-state theory overstates the rate. No barrier was sought on the way into the complex before it."]}, "run_times": ["search over shapes, conformers and spins, with the learned potential OrbMol-v2, 4 runs (3 to 24 atoms): 9 to 188 s each on 4 vCPUs (AMD EPYC).", "ωB97X-D3(BJ) relaxations and vibrations, and single points in four functionals, in PySCF, 2 runs (23 to 24 atoms): 2,384 to 2,804 s each on 8 vCPUs (AMD EPYC).", "ωB97X-D3(BJ) relaxations and vibrations, and single points in four functionals, in PySCF, 2 runs (3 to 4 atoms): 12 to 16 s each on 4 vCPUs (AMD EPYC).", "search for a reaction's path, with the learned potential OrbMol-v2, 2 runs (27 atoms): 1,134 to 1,225 s each on 16 vCPUs (AMD EPYC).", "ωB97X-D3(BJ) saddle search and vibrations, and single points in four functionals, in PySCF (27 atoms): 8,933 s on 8 vCPUs (AMD EPYC).", "ωB97X-D3(BJ) relaxation of a complex, its vibrations, and single points in four functionals, in PySCF (27 atoms): 7,767 s on 8 vCPUs (AMD EPYC)."]}